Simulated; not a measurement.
{"property": "nucleation of a metal on a surface: a small cluster, flat against heaped", "metal": "Ir", "atoms": 4, "substrate": "bare rutile TiO₂(110)", "series": ["Ir clusters on bare rutile TiO₂(110), by the number of atoms", "Clusters of 4 atoms on bare rutile TiO₂(110), by the metal", "Clusters of 4 Ir atoms, by the substrate"], "slab": "The slab was cut from the bulk crystal, with 3 trilayers, of which the lowest is held. Its back has split water, which stands in for the crystal below. Its cell has 126 atoms. Binding on this face swings with the number of layers. The slab's highest filled level lies in its lower half, about 0.3 eV inside the upper half's gap.", "method": "Plane-wave PAW DFT, with a dipole correction, a 2×2 k-mesh and 0.03 eV of Gaussian smearing, from which the energies are extrapolated to none. r²SCAN+rVV10 (cutoff 570 eV) chose the structures. PBEsol (510 eV) and rev-vdW-DF2 (510 eV) relaxed those again wherever they give a value, with no wider search. All are on r²SCAN+rVV10's lattice. HSE06+D3(BJ) (510 eV) gives single points on r²SCAN+rVV10's structures. In the DFT code each final energy had a search for lower electronic states with collinear spins, which doesn't try every magnetic order. There is no spin–orbit, zero-point or thermal term, and no vibrations were calculated. The free atom is in each method's lowest state, which needn't be the real atom's.", "search": "The learned potentials PET-MAD-S v1.6.0 and PET-OMat-S v1.0.0 (with D3) and a third one relaxed 450 random, grown and altered starts, and any that split or came within 4.3 Å of its periodic image was dropped. r²SCAN+rVV10 at 450 eV on a 1×1 k-mesh shifted off Γ began to relax 20 of their low structures, and went on with 7, of which 4 had the full settings. A potential also chose some of the relaxations' steps, but every structure here ends on DFT's own forces (at most 0.06 eV/Å, or 0.08 in the other relaxed methods).", "definitions": "A cluster is heaped if an atom sits on top of others, or stands over 1.2 Å above one and clearly further from the slab, so an upright one counts. Any other is called flat, and can be tilted, puckered or even three-dimensional. Either may be a saddle. One under which a bond of the slab has parted counts apart, as reacted. Reactions, alloying and defects weren't searched for. But for their difference, the energies are of the lower of flat and heaped, and a positive binding is a gain.", "known_errors": "This method missed our own marks against measurements. In r²SCAN+rVV10, dimers' binding on metals had a median error of 47% (0.09 eV; always guessing the measured median gives 34%), too strong in 6 of 14, with the right sign in 10 of 11 changes over 0.1 eV. Lone atoms' binding, nearly all on metals, had a median error of 26% (0.53 eV; always guessing the measured median gives 15%), too strong in 21 of 26, with the right sign in 48 of 62 changes over 0.1 eV. Whether the flat cluster of six is the lower gave the observed wetting in 50 of 59 pairs, and wrongly said 'wets' in 9 and 'does not wet' in 0, while guessing that metals alone are wetted gets 50. No nitride, silica or passivated face was among these. A search of twice the effort from another seed, on 25 random pairs of this sort, ended over 0.1 eV lower for 8 of 129 structures and as much higher for 1 (by at most 1.2 eV, or 11% of that one's binding against free atoms). It found 6 forms that the first hadn't, and missed 3. With a denser mesh (and a metal one layer thicker) or a wider sheet, the binding per atom of 12 clusters of four against free atoms moved by at most 0.09 eV (2%). Heaped less flat moved by at most 0.11 eV (10% of its mean size), but for one case whose new search missed the lowest heap, by 2.0 eV.", "energies_eV": {"heaped less flat, for the whole cluster (positive if flat is lower)": {"r²SCAN+rVV10": 0.26, "PBEsol": 0.02, "rev-vdW-DF2": 0.17, "HSE06+D3(BJ)": -0.04}, "binding per atom, against lone adatoms": {"r²SCAN+rVV10": 2.17, "HSE06+D3(BJ)": 1.97}, "binding of the last atom, against a lone adatom": {"r²SCAN+rVV10": 3.33, "rev-vdW-DF2": 3.56}, "energy per atom over the bulk metal": {"r²SCAN+rVV10": 2.74, "PBEsol": 2.85, "rev-vdW-DF2": 2.65}, "binding per atom, against free atoms": {"r²SCAN+rVV10": 4.84, "PBEsol": 5.53, "rev-vdW-DF2": 5.05, "HSE06+D3(BJ)": 4.39}, "binding against two clusters, of 2 and 2 atoms": {"r²SCAN+rVV10": 3.41, "PBEsol": 3.22, "rev-vdW-DF2": 3.59, "HSE06+D3(BJ)": 2.64}}, "agreement_on_the_sign": {"heaped less flat, for the whole cluster (positive if flat is lower)": "too close to tell, as a value is within 0.05 eV of zero", "binding per atom, against lone adatoms": "all 4 methods agree"}, "structures_in_r²SCAN+rVV10": {"surface_cell_ang": [[10.97, 0.0], [3.31, 10.46]], "flat": {"shape": "planar", "raised_atoms": 0, "distances_between_neighbours_ang": [2.34, 2.34, 2.36, 2.36], "each_atom's_nearest_in_the_slab_ang": ["O 2.14", "O 2.14", "O 2.14", "O 2.14"], "heights_over_the_clean_slab's_highest_atom_but_H_ang": [1.06, 1.06, 1.05, 1.05], "largest_move_of_a_slab_atom_but_H_ang": 0.47, "bader_charge_e": 0.72, "atoms'_Hirshfeld_moments_muB": [-0.5, 0.6, -0.5, 0.6], "moment_of_the_cell_muB": 0.0, "highest_filled_and_lowest_empty_level_on_the_mesh_from_the_vacuum_eV": [-5.26, -4.86], "binding_within_the_cluster_lifted_off_and_frozen_eV": 13.47, "binding_of_that_frozen_cluster_to_the_slab_eV": 5.88, "distance_to_its_periodic_image_ang": 7.7, "atoms_from_its_middle_ang": ["Ir 0.26 1.64 0.00", "Ir -1.64 0.25 0.00", "Ir 1.64 -0.25 0.00", "Ir -0.26 -1.64 0.00"], "nearest_slab_atoms_ang": ["O 2.97 -1.57 -1.04", "O 0.60 -3.30 -1.04", "O -2.97 1.57 -1.04", "O -0.60 3.30 -1.04", "Ti -1.19 -0.87 -2.27", "Ti 1.19 0.88 -2.27", "O -0.75 1.02 -2.63", "O 0.75 -1.02 -2.64", "O -3.19 -0.81 -2.23", "O 1.73 2.80 -2.23", "O -1.73 -2.81 -2.24", "O 3.20 0.80 -2.24", "Ti 1.88 -2.56 -2.35", "Ti -1.88 2.57 -2.35"]}, "heaped": {"shape": "three-dimensional", "raised_atoms": 1, "distances_between_neighbours_ang": [2.38, 2.42, 2.5, 2.5, 2.52, 2.53], "each_atom's_nearest_in_the_slab_ang": ["O 2.04", "O 2.10", "O 4.31", "O 2.04"], "heights_over_the_clean_slab's_highest_atom_but_H_ang": [1.01, 0.58, 2.81, 1.01], "largest_move_of_a_slab_atom_but_H_ang": 0.57, "bader_charge_e": 0.63, "atoms'_Hirshfeld_moments_muB": [0.0, 0.0, 0.0, 0.0], "moment_of_the_cell_muB": 0.0, "highest_filled_and_lowest_empty_level_on_the_mesh_from_the_vacuum_eV": [-4.83, -4.4], "binding_within_the_cluster_lifted_off_and_frozen_eV": 11.89, "binding_of_that_frozen_cluster_to_the_slab_eV": 7.2, "distance_to_its_periodic_image_ang": 8.8, "atoms_from_its_middle_ang": ["Ir 1.47 0.01 -0.34", "Ir -0.78 1.07 -0.78", "Ir -0.24 0.33 1.46", "Ir -0.45 -1.40 -0.34"], "nearest_slab_atoms_ang": ["O 2.77 -1.22 -1.33", "O 0.33 -3.00 -1.33", "O -0.98 1.34 -2.84", "O -3.10 1.89 -1.36", "O -0.86 3.53 -1.36", "Ti -1.40 -0.62 -2.61", "Ti 1.01 1.16 -2.61", "O -1.94 -2.53 -2.59", "O 3.01 1.09 -2.59", "O 0.54 -0.74 -3.03", "Ti -2.18 2.97 -2.60", "Ti 1.63 -2.22 -2.61"]}}, "states_in_HSE06+D3(BJ)": {"flat": {"moment_of_the_cell_muB": 0.0, "highest_filled_and_lowest_empty_level_on_the_mesh_from_the_vacuum_eV": [-5.76, -4.41]}, "heaped": {"moment_of_the_cell_muB": 0.0, "highest_filled_and_lowest_empty_level_on_the_mesh_from_the_vacuum_eV": [-5.22, -4.01]}, "clean slab": {"band_edges_from_the_vacuum_on_a_2x2_mesh_through_Gamma_eV": [-8.27, -4.88]}, "D3's_part_of_heaped_less_flat_which_can_jump_with_coordination_eV": 0.17}, "lone_adatom": {"binding_against_the_free_atom_eV": {"r²SCAN+rVV10": 2.67, "rev-vdW-DF2": 2.83, "HSE06+D3(BJ)": 2.42}, "in_r²SCAN+rVV10": {"each_atom's_nearest_in_the_slab_ang": ["O 1.95"], "heights_over_the_clean_slab's_highest_atom_but_H_ang": [0.71], "largest_move_of_a_slab_atom_but_H_ang": 0.28, "bader_charge_e": 0.27, "atoms'_Hirshfeld_moments_muB": [0.9], "moment_of_the_cell_muB": 1.0, "highest_filled_and_lowest_empty_level_on_the_mesh_from_the_vacuum_eV": [-6.09, -4.84]}}, "free_atom's_unpaired_electrons": {"r²SCAN+rVV10": 3.0, "PBEsol": 3.0, "rev-vdW-DF2": 3.0, "HSE06+D3(BJ)": 3.0}, "bulk_metal_cohesive_energy_eV": {"r²SCAN+rVV10": 7.58, "PBEsol": 8.38, "rev-vdW-DF2": 7.71}, "clean_slab_in_r²SCAN+rVV10": {"band_edges_from_the_vacuum_on_a_2x2_mesh_through_Gamma_eV": [-7.53, -5.3]}, "other_runs": "Those of the lone adatom, the clean slab and the other references are in this pair's record of two atoms, and each smaller cluster's in its own.", "run_times": ["relaxations with a learned potential, and not DFT, 5 runs (130 atoms): 1 to 35 s each on one shared H100.", "search for a cluster's structures on the learned potential PET-MAD-S v1.6.0 (130 atoms): 1,135 s on 8 vCPUs (AMD EPYC).", "search for a cluster's structures on the learned potential PET-OMat-S v1.0.0 (130 atoms): 885 s on 8 vCPUs (AMD EPYC).", "r²SCAN+rVV10 points of a first look at a cluster, in the DFT code, 8 runs (130 atoms): 178 to 617 s each on 8 vCPUs (AMD EPYC, Intel Xeon).", "r²SCAN+rVV10 points of a first look at a cluster (first steps chosen on PET-MAD-S v1.6.0, corrected to them), in the DFT code, 4 runs (130 atoms): 311 to 637 s each on 8 vCPUs (AMD EPYC, Intel Xeon).", "r²SCAN+rVV10 points of a first look at a cluster (first steps chosen on PET-OMat-S v1.0.0, corrected to them), in the DFT code, 8 runs (130 atoms): 240 to 873 s each on 8 vCPUs (AMD EPYC, Intel Xeon).", "r²SCAN+rVV10 points that relax a cluster (first steps chosen on PET-MAD-S v1.6.0, corrected to them), in the DFT code, 2 runs (130 atoms): 410 to 719 s each on 8 vCPUs (AMD EPYC).", "r²SCAN+rVV10 points that relax a cluster (first steps chosen on PET-OMat-S v1.0.0, corrected to them), in the DFT code, 3 runs (130 atoms): 628 to 1,150 s each on 8 vCPUs (AMD EPYC, Intel Xeon).", "r²SCAN+rVV10 points that relax a cluster, in the DFT code, 2 runs (130 atoms): 80 to 576 s each on 8 vCPUs (AMD EPYC, Intel Xeon).", "r²SCAN+rVV10 points that relax a cluster, with the search for lower states, in the DFT code (130 atoms): 1,726 s on 16 vCPUs (AMD EPYC).", "r²SCAN+rVV10 points that relax a cluster, with the search for lower states (first steps chosen on PET-MAD-S v1.6.0, corrected to them), in the DFT code, 2 runs (130 atoms): 1,769 to 3,454 s each on 16 vCPUs (AMD EPYC, Intel Xeon).", "r²SCAN+rVV10 points that relax a cluster, with the search for lower states (first steps chosen on PET-OMat-S v1.0.0, corrected to them), in the DFT code (130 atoms): 969 s on 16 vCPUs (AMD EPYC).", "PBEsol points that relax a cluster, with the search for lower states, in the DFT code (130 atoms): 1,135 s on 16 vCPUs (Intel Xeon 6975P-C).", "rev-vdW-DF2 points that relax a cluster, with the search for lower states, in the DFT code (130 atoms): 808 s on 16 vCPUs (Intel Xeon 6975P-C).", "HSE06+D3(BJ) single point of a cluster on its slab, with the search for lower states, in the DFT code, 2 runs (130 atoms): 3,823 to 5,086 s each on 32 vCPUs (AMD EPYC).", "r²SCAN+rVV10 single points of a cluster lifted off its slab, with the search for lower states, in the DFT code, 2 runs (4 atoms): 194 to 387 s each on 8 vCPUs (AMD EPYC).", "PBEsol points that relax a cluster, with the search for lower states (first steps chosen on PET-MAD-S v1.6.0, corrected to them), in the DFT code (130 atoms): 1,016 s on 16 vCPUs (Intel Xeon).", "rev-vdW-DF2 points that relax a cluster, with the search for lower states (first steps chosen on PET-MAD-S v1.6.0, corrected to them), in the DFT code (130 atoms): 536 s on 16 vCPUs (AMD EPYC)."]}